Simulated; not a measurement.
{"property": "local vibrational modes of a defect", "host": "wurtzite GaN", "formula": "GaN", "defect": "As on a site of N paired with B on a site of Ga", "symbol": "As_N–B_Ga", "charge": "+1", "space_group_of_the_host": "P6_3mc", "series": ["Local modes of B on a site of Ga paired with another defect, in wurtzite GaN", "Local modes of As_N–B_Ga in wurtzite GaN, by charge", "Local modes of As_N–B_Ga(+1) across hosts"], "method": "Every value is calculated by DFT, and not measured, in the plane-wave PAW program VASP 6.6.1, and is in the meta-GGA r²SCAN unless it's under another method's name. The cell has 72 sites, on the lattice of r²SCAN in our DFT code, with one mean-value k-point, a cutoff of 500 eV and the PAW files As_GW, B_GW, Ga_d_GW and N_GW_new. Its charge has a uniform background, and its forces no correction for that. Each run began with a rough one in PBEsol, from neutral atoms, whose mismatch in charge can set off a BRMIX warning there. The form and spin that it starts from were the lowest at this charge in HSE06, in a search of many sites, shapes and spins in our DFT code, on an earlier build, in which this charge is stable for some Fermi levels. That leaves out states whose carrier spreads into the host's bands. Such a search misses a lower form in about 4% of cases. r²SCAN relaxed that start, and moved the light atom (B#1) by ±0.02 Å along three axes. The other force constants began as the perfect supercell's in r²SCAN, with guessed springs for new bonds. Those that a local mode needs were then calculated, by further moves along it, until at least 95% of it lay along calculated moves. That analysis is by our own code. To compare methods, the screened hybrid HSE06 and the GGAs PBEsol and RPBE were each set to relax the defect in that cell, and to move it there along the highest of those modes, up to three (only the highest of a degenerate set), allowing for a small change in their shape. All keep that one lattice. Each method's own would change its values. There is no dispersion term, spin–orbit coupling, temperature or zero-point expansion of the lattice.", "lab_check": "For modes of heavier atoms, r²SCAN passed a check against 45 measured lines in semiconductors, with none in an oxide. It found no mode for one. Its harmonic values of the rest were 2.0% off on average and 9% at worst, and its changes between defects in one host were 8% off, with the right sign in 269 of the 270 that were over 3%. HSE06 was about 2% off, and PBEsol and RPBE 3 to 4% too low. Over both H and heavier atoms, 45 isotope shifts were 4.6% off. Most of the measured lines were read in abstracts, reviews and tables, and no mode in a gap of the host's bands was among them.", "known_error": "In 95 defects in oxides, nitrides and other crystals with wide gaps, a cell of about twice this size changed local modes by 0.5% on average and 2.6% at most, but for one that relaxed otherwise. A 2×2×2 k-mesh changed those of about 120 defects by 0.2% on average and 3% at most. Harder PAW files at 950 eV changed 115 defects' modes by 0.5% on average and 7% at most. Moving every atom changed three defects' by at most 0.2%. A mode near a band's edge can count as local in one cell and not in another, and one can be missed if it's weakly localised, above all in a gap, or if it lies mostly on a displaced neighbour. Under 1,000 cm⁻¹ HSE06's values, which come from its forces, are now and then rough. ", "definitions": "A local mode here lies outside the perfect crystal's phonon bands (over 1% above their top, or in a gap and 2.5% clear of them), and has at least 30% of its kinetic energy on the light atoms and their neighbours. The defect's other atoms may have modes of their own, which are given apart, and only where they were calculated and lie over 2% above the bands. The point group is that of the atoms within about 3 Å of the defect, to 0.05 Å. Modes that it makes degenerate are given as one, at their mean, since the cell's shape and its k-points can split them, and can lower the point group too. Wavenumbers are harmonic unless they're called anharmonic, and are for each element's commonest isotope. Whether a mode shows in infrared absorption or Raman scattering isn't calculated. A light atom's force constants and own wavenumbers are with every other atom held, along its three principal axes, and aren't lines of a spectrum. Its quartiles are those of the wavenumbers among which its kinetic energy along that axis is shared once all atoms move. Inside the host's bands these are rough, since they rest mostly on the perfect crystal's force constants, and are no sharp lines. A small v is a vacancy.", "notes": ["In the search this charge was stable over less than 0.15 eV of Fermi levels in HSE06, so it may not occur in equilibrium."], "structure_in_r²SCAN": {"shape": "One As lies on a 4-fold site of N, with 1 B at 2.18 Å, 3 Ga at 2.29 to 2.30 Å and 3 N at 2.86 to 2.90 Å. One B lies 0.41 Å from a 4-fold site of Ga, with 3 N at 1.57 to 1.58 Å and 1 As at 2.18 Å. Those two atoms are 2.18 Å apart.", "point_group": "Cs", "atoms_Å": {"B#1": "0.000 0.000 0.000", "N#2": "-0.251 1.406 -0.661", "N#3": "1.089 -0.929 -0.663", "N#4": "-0.249 -0.142 1.553", "As#5": "-1.768 -1.034 -0.752"}, "largest_force_left_eV/Å": 0.005}, "electrons_in_r²SCAN": {"net_spin_μB": 1, "moments_in_the_atoms'_spheres_μB": {"N#2": 0.07, "N#3": 0.08, "N#4": 0.07, "As#5": 0.22}, "least_gap_within_one_spin_at_the_k_point_eV": 0.6, "energies_of_other_net_spins_above_it_unrelaxed_eV": {"3 μB": 3.34}}, "top_of_the_host's_phonon_bands_in_r²SCAN": "742 cm⁻¹, from the force constants of a perfect cell of 156 sites. Those lack the long-range field of the longest longitudinal optical waves, which may lie higher, or in a gap. Without that field a gap among the optical bands can also close, and a mode in it then isn't listed.", "local_modes": [{"r²SCAN_wavenumber_cm⁻¹": 816, "degeneracy": 1, "lies": "10% above the host's phonon bands", "shares_of_its_kinetic_energy": {"B#1": 0.56, "N#2": 0.18, "N#4": 0.07, "N#3": 0.07}, "moves_for_a_longest_of_1": {"B#1": "0.33 -0.86 0.40", "N#2": "-0.04 0.47 -0.17", "N#3": "-0.19 0.22 -0.08", "N#4": "-0.14 0.23 -0.17"}, "changes_of_bonds_with_those_moves": {"B#1–N#2": 1.48, "B#1–N#3": -0.79, "B#1–N#4": -0.58}, "direction_of_B#1's_move": "67° from the c axis", "isotopes_in_r²SCAN": [{"change": "¹⁰B in place of ¹¹B at B#1", "wavenumber_cm⁻¹": 839, "shift_cm⁻¹": 23.1}, {"change": "¹⁵N in place of ¹⁴N at N#2", "wavenumber_cm⁻¹": 812, "shift_cm⁻¹": -4.4}], "by_method_cm⁻¹": {"r²SCAN": 816, "HSE06": 857, "PBEsol": 814, "RPBE": 830}, "methods'_range_as_%_of_their_mean": 5.3}, {"r²SCAN_wavenumber_cm⁻¹": 805, "degeneracy": 1, "lies": "9% above the host's phonon bands", "shares_of_its_kinetic_energy": {"B#1": 0.55, "N#4": 0.14, "N#3": 0.12, "N#2": 0.05}, "moves_for_a_longest_of_1": {"B#1": "0.43 -0.24 -0.87", "N#2": "-0.10 0.03 0.24", "N#3": "-0.30 0.12 0.27", "N#4": "-0.05 0.13 0.42"}, "changes_of_bonds_with_those_moves": {"B#1–N#2": -0.14, "B#1–N#3": -1.19, "B#1–N#4": 1.31}, "direction_of_B#1's_move": "30° from the c axis", "isotopes_in_r²SCAN": [{"change": "¹⁰B in place of ¹¹B at B#1", "wavenumber_cm⁻¹": 828, "shift_cm⁻¹": 22.5}], "by_method_cm⁻¹": {"r²SCAN": 805, "HSE06": 846, "PBEsol": 802, "RPBE": 819}, "methods'_range_as_%_of_their_mean": 5.3}, {"r²SCAN_wavenumber_cm⁻¹": 511, "degeneracy": 1, "lies": "in the gap between the host's phonon bands, from 342 to 538 cm⁻¹", "motion": "It's mostly a motion of other atoms, with under a tenth of its kinetic energy on B#1.", "shares_of_its_kinetic_energy": {"N#2": 0.55, "N#3": 0.17, "N#4": 0.11}, "moves_for_a_longest_of_1": {"B#1": "0.12 0.18 0.00", "N#2": "0.96 0.26 -0.08", "N#3": "-0.21 -0.39 0.34", "N#4": "-0.43 0.06 -0.05"}, "changes_of_bonds_with_those_moves": {"B#1–As#5": 0.19}, "isotopes_in_r²SCAN": [{"change": "¹⁵N in place of ¹⁴N at N#2", "wavenumber_cm⁻¹": 501, "shift_cm⁻¹": -9.9}], "by_method_cm⁻¹": {"r²SCAN": 511, "HSE06": 499, "PBEsol": 497, "RPBE": 504}, "methods'_range_as_%_of_their_mean": 2.7}, {"r²SCAN_wavenumber_cm⁻¹": 497, "degeneracy": 1, "lies": "in the gap between the host's phonon bands, from 342 to 538 cm⁻¹", "motion": "It's mostly a motion of other atoms, with under a tenth of its kinetic energy on B#1.", "shares_of_its_kinetic_energy": {"N#3": 0.45, "N#4": 0.27, "N#2": 0.05, "B#1": 0.04}, "moves_for_a_longest_of_1": {"B#1": "0.30 0.16 -0.01", "N#2": "-0.01 0.15 0.31", "N#3": "0.71 0.68 0.19", "N#4": "-0.62 -0.44 -0.10"}, "changes_of_bonds_with_those_moves": {"B#1–N#3": -0.11, "B#1–N#4": 0.11, "B#1–As#5": 0.33}, "isotopes_in_r²SCAN": [{"change": "¹⁰B in place of ¹¹B at B#1", "wavenumber_cm⁻¹": 498, "shift_cm⁻¹": 1.0}]}, {"r²SCAN_wavenumber_cm⁻¹": 456, "degeneracy": 1, "lies": "in the gap between the host's phonon bands, from 342 to 538 cm⁻¹", "motion": "It mainly stretches As#5–B#1.", "shares_of_its_kinetic_energy": {"B#1": 0.35, "N#4": 0.34, "N#3": 0.08, "N#2": 0.06}, "moves_for_a_longest_of_1": {"B#1": "0.71 0.43 0.56", "N#2": "0.19 0.07 0.31", "N#3": "0.15 0.23 0.30", "N#4": "0.72 0.43 0.24", "As#5": "-0.06 -0.04 -0.03"}, "changes_of_bonds_with_those_moves": {"B#1–N#2": -0.14, "B#1–N#3": -0.16, "B#1–N#4": -0.31, "B#1–As#5": 1.05}, "direction_of_B#1's_move": "56° from the c axis", "isotopes_in_r²SCAN": [{"change": "¹⁰B in place of ¹¹B at B#1", "wavenumber_cm⁻¹": 463, "shift_cm⁻¹": 7.0}, {"change": "¹⁵N in place of ¹⁴N at N#4", "wavenumber_cm⁻¹": 450, "shift_cm⁻¹": -6.1}]}, {"r²SCAN_wavenumber_cm⁻¹": 401, "degeneracy": 1, "lies": "in the gap between the host's phonon bands, from 342 to 538 cm⁻¹", "shares_of_its_kinetic_energy": {"N#2": 0.24, "N#3": 0.24, "B#1": 0.23, "N#4": 0.04}, "moves_for_a_longest_of_1": {"B#1": "-0.53 0.84 -0.08", "N#2": "-0.29 0.88 -0.01", "N#3": "-0.62 0.66 -0.13", "N#4": "-0.15 0.35 -0.06", "As#5": "-0.05 0.08 0.00"}, "direction_of_B#1's_move": "85° from the c axis", "isotopes_in_r²SCAN": [{"change": "¹⁰B in place of ¹¹B at B#1", "wavenumber_cm⁻¹": 405, "shift_cm⁻¹": 4.1}]}, {"r²SCAN_wavenumber_cm⁻¹": 384, "degeneracy": 1, "lies": "in the gap between the host's phonon bands, from 342 to 538 cm⁻¹", "shares_of_its_kinetic_energy": {"N#4": 0.27, "B#1": 0.22, "N#3": 0.13, "N#2": 0.12, "As#5": 0.02}, "moves_for_a_longest_of_1": {"B#1": "0.54 0.24 -0.81", "N#2": "0.26 0.19 -0.57", "N#3": "0.39 0.09 -0.57", "N#4": "0.47 0.25 -0.85", "As#5": "0.03 -0.01 -0.12"}, "changes_of_bonds_with_those_moves": {"B#1–N#3": -0.11, "B#1–As#5": 0.29}, "direction_of_B#1's_move": "36° from the c axis", "isotopes_in_r²SCAN": [{"change": "¹⁰B in place of ¹¹B at B#1", "wavenumber_cm⁻¹": 388, "shift_cm⁻¹": 3.8}, {"change": "¹⁵N in place of ¹⁴N at N#4", "wavenumber_cm⁻¹": 380, "shift_cm⁻¹": -3.7}]}], "light_atoms_in_r²SCAN": [{"atom": "B#1", "neighbours_Å": {"N#2": 1.574, "N#3": 1.577, "N#4": 1.58, "As#5": 2.182}, "principal_axes": [{"axis": "0.31 -0.87 0.38", "force_constant_eV/Å²": 19.0, "own_wavenumber_cm⁻¹": 686, "quartiles_cm⁻¹": [400, 820, 820]}, {"axis": "-0.40 0.24 0.88", "force_constant_eV/Å²": 18.5, "own_wavenumber_cm⁻¹": 675, "quartiles_cm⁻¹": [380, 810, 810]}, {"axis": "0.86 0.43 0.27", "force_constant_eV/Å²": 13.1, "own_wavenumber_cm⁻¹": 569, "quartiles_cm⁻¹": [460, 600, 640]}]}], "bonds_by_method_Å": {"mean from B#1 to N#2, N#3 and N#4": {"r²SCAN": 1.577, "HSE06": 1.568, "PBEsol": 1.583, "RPBE": 1.577}}, "host_crystal": {"primitive_cell_Å": ["3.1839 0.0000 0.0000", "-1.5920 2.7574 0.0000", "0.0000 0.0000 5.1846"], "supercell_matrices": {"72 sites": [[-2, 1, 1], [2, -1, 1], [3, 3, 1]]}}, "run_times": ["r²SCAN relaxation, force constants and local modes, in VASP, in the small cell (72 atoms): 16,883 s on 16 vCPUs (Intel Xeon).", "HSE06 relaxation and displacements, in VASP, in the small cell (72 atoms): 5,090 s on 32 vCPUs (Intel Xeon).", "PBEsol relaxation and displacements, in VASP, in the small cell (72 atoms): 1,037 s on 16 vCPUs (Intel Xeon).", "RPBE relaxation and displacements, in VASP, in the small cell (72 atoms): 1,148 s on 16 vCPUs (Intel Xeon).", "r²SCAN single point at another spin, in VASP, in the small cell (72 atoms): 221 s on 16 vCPUs (AMD EPYC)."]}